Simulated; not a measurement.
{"material": "P4₂/nmc HfO₂(101) on P-3m1 Hf₂N₂S(0001)", "family": "junctions of semiconductors and insulators", "design": {"substrate": "Hf2N2S", "film": "HfO2 P4_2/nmc", "fit": 1}, "method": "One abrupt interface between two stoichiometric slabs in vacuum, at 0 K, with the film strained to the substrate. Indices are on the axes of each space group's standard setting. Each crystal was relaxed beforehand in r²SCAN+rVV10 in VASP. The learned potential PET-MAD ranked its faces and endings, and with D3 chose the arrangement, and but for magnetic metals and some other magnets set the film's thinning and inner displacements and each slab's far face, which DFT holds as they are. r²SCAN+rVV10 in our DFT code (PAW, 480 eV, dipole correction) relaxed up to 6 Å on each side of the interface, and the same atoms of each slab alone, for up to three pairs of endings. The values are those of the pair with the highest work of separation less the cost of its two cuts, which is the potential's less what the bare slabs gain in DFT. Band edges are those of the unstrained bulk crystals in HSE06, plus any spin–orbit shift from r²SCAN in VASP, lined up by the atoms' potentials in each slab's middle, and followed to the interface along any field there.", "check_against_measurements": {"summary": "The valence offsets were compared with published measurements on 103 pairs, whatever face was measured, and the conduction offsets on 40, many of them derived from measured gaps. They were 0.91 and 0.93 eV off (root mean square). Half of the valence offsets were within 0.38 eV, but 19 missed by over 1 eV, and the worst by 3.9 eV. Sorted afterwards, those with a face that is said to be made neutral by a partly filled plane, or with a warning of a field, did no better than predicting no change, and those with a gap of over 6 eV were about 1.2 eV off. The work and the dipole are unchecked. About a fifth of the library was added after this comparison: most of its magnets, ordered alloys and semimetals, every crystal of over 24 atoms, and those with Pr, Nd or a noble gas.", "properties": {"valence offset": {"bar": "missed, with a mean error in a change of 0.92 eV, against a bar of 0.35 and 1.76 for predicting no change", "least_change_taken_as_resolved": "0.95 eV"}, "conduction offset": {"bar": "missed, with a mean error in a change of 0.70 eV, against a bar of 0.35 and 1.42 for predicting no change", "least_change_taken_as_resolved": "0.95 eV"}}}, "warnings": ["Nothing tests how far the two crystals would react in time, or whether this interface could be grown. Other faces, endings or oxygen contents can give very different values."], "caution": "Some of these results are doubtful; see the notes after them.", "substrate": {"formula": "Hf2N2S", "space_group": "P-3m1", "lattice_lengths_A": [3.571, 3.571, 6.394], "face": "(0001)", "cells_in_the_ending": 1, "outer_planes_before_relaxing": "N, Hf at 0.4 Å, S at 2.3 Å", "on_the_relaxed_bare_face": "each element's outermost atom lies at a depth of 0.0 Å for N, 0.5 Å for Hf and 2.4 Å for S", "hse06_gap_eV": 1.75, "r2scan_rvv10_gap_without_spin_orbit_coupling_eV": 1.18, "spin_orbit_coupling_included": true, "bare_ionisation_energy_eV": 6.06, "bare_electron_affinity_eV": 4.31}, "film": {"formula": "HfO2", "space_group": "P4_2/nmc", "lattice_lengths_A": [3.564, 3.564, 5.152], "face": "(101)", "cells_in_the_ending": 1, "outer_planes_before_relaxing": "O₂, Hf₂ at 0.9 Å, O₂ at 1.6 Å, O₂ at 3.1 Å", "on_the_relaxed_bare_face": "each element's outermost atom lies at a depth of 0.0 Å for O and 0.9 Å for Hf", "note": "The lattice lengths are the unstrained crystal's, and the bare levels the strained film's.", "hse06_gap_eV": 6.3, "r2scan_rvv10_gap_without_spin_orbit_coupling_eV": 5.16, "spin_orbit_coupling_included": true, "bare_ionisation_energy_eV": 8.39, "bare_electron_affinity_eV": 2.08}, "fit": "1 cell of HfO₂(101) on 2 of Hf₂N₂S(0001), with [010] along [11-20], in 22.1 Å² and 82 atoms; the film is strained by +0.2% and −1.3% in the plane and +1.3% along its normal", "values": {"valence_offset_eV": -2.15, "conduction_offset_eV": 2.41, "work_of_separation_J_per_m2": 2.94, "shortest_distance_across_A": 2.05, "interface_dipole_eV": 0.18, "alignment": "straddling (type I), with the lower conduction edge in Hf₂N₂S and the higher valence edge in Hf₂N₂S"}, "standard_errors": {}, "definitions": {"valence_offset_eV": "The film's valence edge less the substrate's.", "conduction_offset_eV": "The film's conduction edge less the substrate's.", "work_of_separation_J_per_m2": "The energy to part the interface into two relaxed slabs, with the film still strained.", "shortest_distance_across_A": "The shortest distance between an atom of the substrate and one of the film.", "interface_dipole_eV": "How far joining raises the film's levels against the substrate's, from where a common vacuum level puts them."}, "search": ["the learned potential PET-MAD, with D3's dispersion, relaxed 32 placings, and has a work of separation of 2.91 J/m² for this one", "Hf₂N₂S ends, before relaxing and in one cell of its face, in N, Hf at 0.4 Å, S at 2.3 Å", "HfO₂ ends, before relaxing and in one cell of its face, in O₂, Hf₂ at 0.9 Å, O₂ at 1.6 Å, O₂ at 3.1 Å"], "other_endings": [], "bonding": "shortest distance across 2.05 Å (O–Hf, the film's atom first); contacts within 1.17 times their covalent radii and 0.7 Å of both atoms' shortest: O–Hf 9.1 per nm² at 2.05–2.17 Å, Hf–N 9.1 per nm² at 2.23–2.37 Å", "structure": {"cell_A": [[3.571, 0.0, 0.0], [0.0, 6.185, 0.0], [0.0, 0.0, 60.48]], "symbols": "N Hf S Hf N N Hf S Hf N N Hf S Hf N N Hf S Hf N N Hf S Hf N N Hf S Hf N N Hf S Hf N N Hf S Hf N O O Hf Hf O O O O Hf Hf O O O O Hf Hf O O O O Hf Hf O O O O Hf Hf O O O O Hf Hf O O O O Hf Hf O O", "substrate_atoms": 40, "positions_from_the_learned_potential_A": [[3.57, 2.06, 7.79], [1.78, 1.03, 8.32], [0.0, 0.0, 10.22], [3.57, 2.06, 12.1], [1.79, 1.03, 12.55], [-0.0, 2.06, 14.27], [1.79, 1.03, 14.72], [0.0, 0.0, 16.61], [-0.0, 2.06, 18.5], [1.79, 1.03, 18.94], [-0.0, 2.06, 20.66], [1.79, 1.03, 21.11], [0.0, 0.0, 23.0], [-0.0, 2.06, 24.89], [1.79, 1.03, 25.34], [3.57, 2.06, 27.05], [1.79, 1.03, 27.5], [3.57, 6.17, 29.38], [3.57, 2.04, 31.27], [1.78, 1.05, 31.7], [1.78, 5.16, 7.79], [3.57, 4.12, 8.32], [1.79, 3.1, 10.22], [1.78, 5.15, 12.1], [3.57, 4.12, 12.55], [1.79, 5.15, 14.27], [3.57, 4.12, 14.72], [1.79, 3.09, 16.61], [1.79, 5.15, 18.5], [3.57, 4.12, 18.94], [1.79, 5.15, 20.66], [3.57, 4.12, 21.11], [1.79, 3.09, 23.0], [1.79, 5.15, 24.89], [3.57, 4.12, 25.34], [1.78, 5.16, 27.04], [3.57, 4.12, 27.5], [1.78, 3.1, 29.37], [1.78, 5.16, 31.27], [0.0, 4.09, 31.8], [3.56, 5.63, 52.69], [1.79, 2.81, 52.49], [1.8, 0.61, 51.77], [3.57, 3.76, 51.83], [0.01, 1.46, 51.15], [1.78, 4.93, 50.93], [3.57, 3.58, 49.76], [1.79, 0.86, 49.51], [1.78, 4.81, 48.88], [0.0, 1.72, 48.89], [3.57, 5.65, 48.28], [1.79, 2.95, 48.0], [3.57, 1.56, 46.81], [1.78, 5.08, 46.52], [1.78, 2.83, 45.94], [0.0, 5.9, 45.89], [3.57, 3.65, 45.33], [1.79, 0.98, 45.03], [3.57, 5.74, 43.84], [1.78, 3.08, 43.55], [1.78, 0.83, 42.97], [0.0, 3.89, 42.92], [3.57, 1.65, 42.36], [1.79, 5.17, 42.06], [3.57, 3.74, 40.87], [1.78, 1.08, 40.58], [1.78, 5.01, 40.0], [0.0, 1.89, 39.95], [3.57, 5.83, 39.39], [1.79, 3.16, 39.09], [0.01, 1.77, 37.9], [1.78, 5.26, 37.61], [1.78, 3.02, 37.03], [3.57, 6.1, 36.99], [3.57, 3.87, 36.39], [1.79, 1.16, 36.16], [0.0, 6.01, 34.91], [1.78, 3.2, 34.67], [1.78, 1.02, 34.08], [3.57, 4.1, 34.03], [3.57, 1.93, 33.43], [1.79, 5.25, 33.32]], "relaxed_positions_A": [[3.57, 2.06, 7.79], [1.78, 1.03, 8.32], [0.0, 0.0, 10.22], [3.57, 2.06, 12.1], [1.79, 1.03, 12.55], [0.0, 2.06, 14.27], [1.79, 1.03, 14.72], [0.0, 0.0, 16.61], [0.0, 2.06, 18.5], [1.79, 1.03, 18.94], [0.0, 2.06, 20.66], [1.79, 1.03, 21.11], [0.0, 0.0, 23.0], [0.0, 2.06, 24.89], [1.79, 1.03, 25.34], [3.57, 2.06, 27.06], [1.79, 1.03, 27.5], [3.57, 6.17, 29.4], [3.57, 2.05, 31.28], [1.78, 1.06, 31.72], [1.78, 5.16, 7.79], [3.57, 4.12, 8.32], [1.79, 3.1, 10.22], [1.78, 5.15, 12.1], [3.57, 4.12, 12.55], [1.79, 5.15, 14.27], [3.57, 4.12, 14.72], [1.79, 3.09, 16.61], [1.79, 5.15, 18.5], [3.57, 4.12, 18.94], [1.79, 5.15, 20.66], [3.57, 4.12, 21.11], [1.79, 3.09, 23.0], [1.79, 5.15, 24.89], [3.57, 4.12, 25.34], [1.79, 5.16, 27.05], [3.57, 4.12, 27.5], [1.78, 3.1, 29.39], [1.79, 5.16, 31.29], [0.0, 4.09, 31.82], [3.56, 5.63, 52.71], [1.79, 2.82, 52.51], [1.8, 0.61, 51.78], [3.57, 3.76, 51.85], [0.01, 1.46, 51.17], [1.78, 4.93, 50.95], [3.57, 3.58, 49.78], [1.79, 0.86, 49.53], [1.78, 4.81, 48.9], [0.0, 1.72, 48.91], [3.57, 5.66, 48.3], [1.79, 2.95, 48.02], [3.57, 1.56, 46.83], [1.79, 5.08, 46.53], [1.78, 2.83, 45.96], [0.0, 5.9, 45.91], [3.57, 3.65, 45.35], [1.79, 0.99, 45.04], [3.57, 5.74, 43.86], [1.79, 3.08, 43.56], [1.78, 0.83, 42.99], [0.0, 3.9, 42.94], [3.57, 1.65, 42.38], [1.79, 5.17, 42.07], [3.57, 3.74, 40.89], [1.79, 1.08, 40.59], [1.78, 5.01, 40.02], [0.0, 1.89, 39.97], [3.57, 5.83, 39.41], [1.79, 3.17, 39.1], [0.0, 1.77, 37.91], [1.78, 5.26, 37.63], [1.78, 3.03, 37.04], [3.57, 6.1, 37.01], [3.57, 3.88, 36.42], [1.79, 1.16, 36.17], [0.0, 6.01, 34.93], [1.78, 3.21, 34.69], [1.78, 1.02, 34.09], [3.57, 4.1, 34.05], [3.57, 1.93, 33.45], [1.79, 5.26, 33.33]], "largest_force_eV_per_A": 0.031}, "notes_on_the_results": {"warnings": ["The slab of HfO₂ carries a field, by which its levels are put 0.17 eV lower at the interface than in its middle. The values are less sure for that."]}, "run_times": ["structure search with the learned potential PET-MAD and D3 (82 atoms): 209 s on 16 vCPUs (AMD EPYC).", "r²SCAN+rVV10 potentials and edges of a bulk crystal in our DFT code, 2 runs (5 to 6 atoms): 4 to 5 s each on 16 vCPUs (AMD EPYC).", "HSE06 band edges of a bulk crystal in our DFT code, 2 runs (5 to 6 atoms): 7 s each on 16 vCPUs (AMD EPYC).", "r²SCAN+rVV10 relaxation of a slab in our DFT code, 3 runs (40 to 82 atoms): 77 to 378 s each on 16 vCPUs (AMD EPYC).", "r²SCAN+rVV10 single point of a slab in our DFT code, 3 runs (40 to 82 atoms): 27 to 121 s each on 16 vCPUs (AMD EPYC, Intel Xeon)."]}